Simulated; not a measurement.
{"formula": "FrCuThTe3", "space_group": "Cmcm", "property": "relaxed structure and formation energy", "method": {"name": "r²SCAN+rVV10", "program": "our DFT code", "known_error": "On compounds with a large volume per atom in our tests, it missed measured formation enthalpies by 0.06 eV per atom and volumes by 1.7% on average."}, "notes": ["A learned potential took the relaxation's first steps, and DFT finished it. No distortion of lower symmetry was looked for, except any that an order of spins or orbitals brings, so the crystal may be unstable against one.", "The values with spin–orbit coupling rest on a further run, with no atom moved. All the others leave it out. In our tests on ThN and ThTe, the coupling raised the formation energy by 0.01 eV per atom in our DFT code, but by 0.06 and 0.03 in VASP.", "The hull is built from a list of measured and predicted phases of these elements, in the same method. Most of those were relaxed by a learned potential and then loosely by DFT, which in a few left the potential's cell as it was.", "A label such as Te1 counts that element's sites, in the structure's order.", "Our list of phases has no other structure of this formula, so none was compared.", "Nearly all the compounds of Fr from which the hull is built are copies of like elements' compounds, so a missing competing phase is likelier than usual.", "r²SCAN+rVV10 puts Cu's and Ag's filled d levels too high, so such a compound's gap is typically 0.6 to 1.1 eV too narrow, and can close.", "With spin–orbit coupling a gap in r²SCAN+rVV10 is usually too narrow, so it needn't be nearer the real one than the gap without."], "values": {"formation_energy_eV_per_atom": -1.163, "energy_above_hull_meV_per_atom": 0, "band_gap_eV": 1.33, "gap_is_direct": false, "least_direct_gap_eV": 1.39, "density_g_per_cm3": 6.78, "volume_Å3_per_atom": 36.82, "magnetic_order": "none", "formation_energy_with_spin_orbit_eV_per_atom": -1.159, "band_gap_with_spin_orbit_eV": 1.23, "least_direct_gap_with_spin_orbit_eV": 1.31, "dimensions_of_bonding": 3, "is_polar": false, "nearest_neighbours_Å": {"Cu–Te": 2.64, "Th–Te": 3.08, "Fr–Te": 3.84}, "neighbours": {"Fr": "8 Te (2 at 3.84, 4 at 3.88 and 2 at 4.21 Å)", "Cu": "4 Te (2 at 2.64 and 2 at 2.70 Å) [CuTe₄ tetrahedron]", "Th": "6 Te (2 at 3.08 and 4 at 3.13 Å) [ThTe₆ octahedron]", "Te1": "2 Cu at 2.70 Å (110° apart), 2 Th at 3.08 Å and 2 Fr at 3.84 Å", "Te2": "1 Cu at 2.64 Å, 2 Th at 3.13 Å and 3 Fr (2 at 3.88 and 1 at 4.21 Å)"}, "shortest_distances_of_other_pairs_Å": {"Cu–Th": 3.7}, "lowest_mixture_of_other_formulas": [{"formula": "FrTh2Te6", "space_group": "Amm2", "share_of_atoms": 0.5, "formation_energy_eV_per_atom": -1.291, "structure_is_by_analogy": true}, {"formula": "Fr2ThTe3", "space_group": "C2/m", "share_of_atoms": 0.333, "formation_energy_eV_per_atom": -1.406, "structure_is_by_analogy": true}, {"formula": "Cu", "share_of_atoms": 0.167}], "energy_above_that_mixture_meV_per_atom": -49}, "structure": {"cell": {"a": 4.435, "b": 17.124, "c": 11.636}, "sites": [["Fr", "4c", 0, 0.2585, 0.25], ["Cu", "4c", 0, 0.5318, 0.25], ["Th", "4a", 0, 0, 0], ["Te", "4c", 0, 0.9414, 0.25], ["Te", "8f", 0, 0.379, 0.565]], "relaxed_in": "r²SCAN+rVV10", "before_relaxation": {"source": "a guess, made by putting other elements into another crystal's structure, with its cell estimated from like compounds, by learned potentials and a fit to DFT's volumes", "space_group": "Cmcm", "cell": {"a": 4.493, "b": 17.546, "c": 11.705}, "sites": [["Fr", "4c", 0, 0.2539, 0.25], ["Cu", "4c", 0, 0.5226, 0.25], ["Th", "4a", 0, 0, 0], ["Te", "4c", 0, 0.9344, 0.25], ["Te", "8f", 0, 0.3828, 0.5696]]}}, "notes_on_the_results": {"notes": ["Through its 4 Te, Cu shares edges with 4 Th, and corners with 2 Cu (Cu–Te–Cu 110°). Through its 6 Te, Th shares edges with 4 Cu and 2 Th, and corners with 2 Th (Th–Te–Th 142°). That count leaves out Fr.", "The formation energy is relative to bcc Fr (a calculated form, as the solid has never been made), fcc Cu, fcc Th and trigonal Te.", "The relaxed crystal is itself among the listed phases, one built by analogy with a form of CsCuUTe₃.", "Francium and thorium have no stable isotopes, so this crystal is radioactive.", "No moments survive from a start with parallel spins.", "The band gap is indirect, from Γ to the zone-boundary point k = (0, 1, 0). The least direct gap lies at the zone-boundary point k = (0, 1, 0). Here k is in the reciprocal axes of the conventional cell."]}, "run_times": {"relaxation_and_ground_state": ["The learned potential PET-MAD, first guess at the structure, which DFT may not use (12 atoms): 16 s on 4 vCPUs (AMD EPYC).", "Our DFT code, r²SCAN+rVV10 single point, 2 runs (12 atoms): 51 s (20 k-points) and 79 s (24 k-points, spin-polarised) on 4 vCPUs.", "Our DFT code, r²SCAN+rVV10 relaxation, 2 runs (12 atoms): 48 s (120 k-points, 2 steps) and 1.9 min (24 k-points, 10 steps) on 16 vCPUs (Intel Xeon).", "Our DFT code, r²SCAN+rVV10 single point with band energies (12 atoms, 24 k-points, bands at 48 k-points): 40 s on 16 vCPUs (Intel Xeon).", "Our DFT code, r²SCAN+rVV10 single point with band energies (12 atoms, 24 k-points, bands at 8 k-points): 69 s on 4 vCPUs (Intel Xeon).", "Our DFT code, r²SCAN+rVV10+SOC single point with band energies, 2 runs (12 atoms, 20 k-points): 89 s (bands at 7 k-points) and 13 min (with a search for the band edges over many further k-points) on 16 vCPUs (Intel Xeon).", "Together these used 5.1 vCPU-hours."]}}